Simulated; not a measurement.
{"formula": "K4In2S5", "space_group": "P-1", "property": "orbital make-up of the electronic states", "method": {"name": "r²SCAN+rVV10, with Löwdin's projections of the states", "program": "our DFT code", "known_error": "In our tests on 61 crystals, our DFT code and VASP agreed within 0.05 eV on a centre and 1 point on a share nine times in ten, but another choice of orbitals often changes a share by 10 to 60% of itself, and typically moves a centre by 0.1 eV, or by 0.3 for an early metal's d and 0.7 for a metal's p."}, "notes": ["Our DFT code projects the states on free atoms' orbitals, made orthogonal by Löwdin's method, and our own script averages over energy, so counts and shares are approximate.", "A shell's centre is the mean energy of the middle 80% of its filled states, over all its element's atoms, and its marks are the means around their 10% and 90% points. Its count includes its share of the bonds, so a formally empty shell has one too.", "Energies are from the valence-band top, and states are counted down to −17 eV. A shell may have gaps between its marks, so its centre is a mean and needn't be a level. Weight in a distant band can pull a mark far out, and the centre too.", "The shares of the highest filled and the lowest empty state are means over any states that are degenerate with them. Those within 0.3 eV can differ, since a flatter band nearby can outweigh that state.", "These states are calculated without spin–orbit coupling, which would split In 5p.", "The remaining notes are on the crystal's structure and ground state.", "The gap in r²SCAN+rVV10 is typically 20 to 30% too narrow, by our tests."], "caution": "Some of these results are doubtful; see the notes after them.", "values": {"filled_shells": {"K 3p": {"electrons_per_atom": 6.0, "centre_eV": -12.99, "lower_mark_eV": -13.3, "upper_mark_eV": -12.7}, "In 5s": {"electrons_per_atom": 0.9, "centre_eV": -5.82, "lower_mark_eV": -12.1, "upper_mark_eV": -3.9}, "In 5p": {"electrons_per_atom": 1.6, "centre_eV": null, "lower_mark_eV": null, "upper_mark_eV": -1.4}, "S 3p": {"electrons_per_atom": 5.0, "centre_eV": -1.3, "lower_mark_eV": -3.6, "upper_mark_eV": -0.3}}, "shares_within_0.3_eV_of_the_valence_band_top_percent": {"S 3p": 95, "In 5p": 1, "the rest": 4}, "shares_within_0.3_eV_of_the_conduction_band_bottom_percent": {"S 3p": 20, "In 5s": 19, "In 5p": 2, "the rest": 58}, "shares_of_the_highest_filled_state_percent": {"S 3p": 95, "In 5p": 1, "the rest": 3}, "shares_of_the_lowest_empty_state_percent": {"In 5s": 17, "S 3p": 16, "In 5p": 2, "the rest": 65}}, "structure": {"cell": {"a": 7.407, "b": 8.938, "c": 10.578, "alpha": 72.93, "beta": 70.67, "gamma": 87.13}, "sites": [["K", "2i", 0.0028, 0.2913, 0.4124], ["K", "2i", 0.0352, 0.6903, 0.0467], ["K", "2i", 0.2847, 0.9689, 0.1666], ["K", "2i", 0.3837, 0.3198, 0.5852], ["In", "2i", 0.3764, 0.9047, 0.6754], ["In", "2i", 0.4714, 0.5126, 0.1591], ["S", "2i", 0.2356, 0.6127, 0.3267], ["S", "2i", 0.247, 0.0266, 0.8572], ["S", "2i", 0.2762, 0.0319, 0.4632], ["S", "2i", 0.2886, 0.6195, 0.7342], ["S", "2i", 0.3158, 0.3343, 0.0778]], "relaxed_in": "r²SCAN+rVV10", "starting_structure": "a guess, made by putting other elements into another crystal's structure, and relaxing or resizing it with learned potentials"}, "ground_state": {"method": "r²SCAN+rVV10", "program": "our DFT code", "energy_above_hull_meV_per_atom": 3, "magnetic_order": "none"}, "notes_on_the_results": {"notes": ["Part of In 5p lies far down, among the s bands, which pull its lower mark down to −12.0 eV, and can pull its centre too, which comes out at −5.07 eV, so neither is given as a value.", "The highest energy at which K 3p holds most of the states is −12.63 eV, and the next band begins 0.25 eV above that.", "The rest of the states lies in shells that aren't named, such as most elements' outer s, or in no orbital, as between the atoms. At the conduction-band bottom it is so large that the named shells are a poor description. Most metals' empty p shells aren't projected on, so their neighbours' counts and shares take in part of that weight."]}, "run_times": {"this_property": ["Our DFT code, r²SCAN+rVV10 single point with density of states (22 atoms, 36 k-points, 336-point k-mesh for the density of states): 4.3 min on 16 vCPUs (Intel Xeon)."]}}